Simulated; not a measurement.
{"reaction": "TaCp(CO)4 + HBr → TaBr(CO)4 + CpH", "what": "Protolysis in the gas: the Br of HBr takes the place of Cp on Ta, and that leaves with its H.", "abbreviations": {"CpH": "cyclopentadiene, C5H6", "Cp": "cyclopentadienyl, C5H5"}, "about": "One reaction of two uncharged molecules in the gas. The first is a precursor for atomic layer or chemical vapour deposition, a fragment of one or the product of its earlier exchanges, and the other a co-reactant, etchant, by-product or radical that it may meet. Such reactions run where doses overlap, and are only analogues of those on a surface. The reaction was listed by rule, so the same pair may react faster in another way, and its molecules may never have been made. Each is taken as a monomer, though some, such as BH3 and many of Al's, dimerise. Formulas show which atoms are joined, and no multiple bonds.", "method": {"program": "PySCF 2.15.1, in Gaussian basis sets with density fitting. Elements beyond Kr have scalar-relativistic core potentials, and lighter ones no relativity.", "search": "The learned potential OrbMol-v2 searched each molecule's shapes, conformers and spins. It sought the path from random guesses with the bonds half made, and by drawing the free molecules together, and followed each saddle down on both sides. Isomers of one complex are taken to interconvert freely.", "structures": "The lowest few forms of each molecule and the lowest path's saddles were relaxed in ωB97X-D3(BJ), in def2-TZVP with def2-SVP on C and H. So were that path's intermediates, and the reactants' complex and the deepest one where the potential binds them by over 34 kJ/mol, in one whole spin. That functional also gave the harmonic vibrations (by finite differences), the dipoles, the Mayer bond orders and the Hirshfeld charges, whose free atoms are spherical, spin-restricted Hartree–Fock ones.", "energies": "Single points on those structures in def2-TZVPD, with no counterpoise correction. ωB97M-V is the main method, and each molecule has the spin that is lowest in it. Open shells are unrestricted, and so is a singlet saddle, pair's complex or molecule with a partly filled d shell, where ωB97X-D3(BJ) finds that lower. Those states were tested for stability only in that functional, from which the others start. The d⁰ molecules of Cr, Ru and Os were tested too, unless a doubt says otherwise, but are taken as open shells only where all four functionals prefer that by 8 kJ/mol or more, since exact exchange favours it. Other singlet molecules are restricted and untested. r²SCAN has no exact exchange, and usually puts barriers too low. Spin–orbit coupling is left out, but for the levels of free O, OH and halogen atoms, which are from separate first-order PBE0 runs in our DFT code.", "thermal_terms": "Ideal gases at 1 bar, of rigid rotors with unscaled harmonic vibrations, each in one conformer. The entropy of modes under about 100 cm⁻¹ is damped by Grimme's formula. All the methods share these terms.", "rates": "Transition-state theory from the free reactants over each saddle, with Eckart's tunnelling. That is in series with their meeting, as hard spheres 5 Å across, and with the products' parting, by detailed balance with such a meeting (or for a single product, with its falling apart at kT/h). They're forward rates, in the limit of high pressure, with any complex in a steady state. An error of 10 kJ/mol changes one eightfold at 300 °C. The shared entropies' error can be tenfold too, and isn't in the spread."}, "known_errors": ["Against measurements on small molecules, ωB97M-V missed three of our five marks. Its reaction enthalpies are off by 7 kJ/mol on average (8%) in 27 cases with no transition metal, which passed, and by 20 (24%) in 14 with one, which missed. Its 16 rates of abstraction are off threefold on average, which passed. Its 12 other rates are off twentyfold, and their changes between like cases by 106%, which missed. The worst are its only two of transition metals: Ti(NMe2)4 with NH3 is ten million times too slow, for no known reason, and Fe(CO)4 with H2, which changes spin, 20,000 times too fast. Its 20 activation energies are off by 7 kJ/mol (42%), which missed. In that order CCSD(T), which lacks that Ti case, is off by 6%, 16%, elevenfold, eightfold and 21%. Four more cases have no calculated rate. Nearly all the rates are of silanes and germanes, and none is of Mo, W, Ru, Rh or Ir, nor of an exchange between centres, a silylation, an addition to an oxo or a transfer of O.", "In 47 random cases with a rate, most of them small, a separate search from other random starts gave one over ten times higher in 1 (2%), by 300,000 times, and over ten times lower in 2.", "DFT refines only the potential's lowest saddle for a stage, unless that fails. "], "molecules": {"TaCp(CO)4": {"spin": "singlet", "reacting_bonds": ["Ta–C 2.39 Å, order 0.40; summed over that group's 5 donor atoms, 1.89"], "charges_e": ["Ta +0.17"], "dipole_D": 4.14, "symmetry_number": 1}, "HBr": {"spin": "singlet", "reacting_bonds": ["H–Br 1.42 Å, order 0.99"], "dipole_D": 0.95, "symmetry_number": 1}, "TaBr(CO)4": {"spin": "singlet", "reacting_bonds": ["Ta–Br 2.46 Å, order 1.09"], "charges_e": ["Ta +0.29"], "dipole_D": 0.28, "symmetry_number": 4}, "CpH": {"spin": "singlet", "reacting_bonds": ["H–C 1.11 Å, order 0.92"], "dipole_D": 0.49, "symmetry_number": 2}}, "reaction_enthalpy_at_298_K_kJ_mol": {"ωB97M-V": 90.4, "PW6B95-D3(BJ)": 93.0, "PBE0-D3(BJ)": 84.7, "r²SCAN-D4": 76.3, "range": "16.7 kJ/mol, 19% of their mean size", "signs": "agree"}, "of_which_zero_point_kJ_mol": 8.0, "reaction_entropy_at_298_K_J_mol_K": 22.9, "ωB97M-V_reaction_free_energy_at_1_bar_kJ_mol": {"100 °C": 81.6, "200 °C": 79.2, "300 °C": 76.9, "400 °C": 74.7}, "paths": [{"whole_spin": "singlet", "tries": 176, "path": "The lowest found. A lower one may exist.", "stages": [{"imaginary_mode_cm-1": "119i", "enthalpy_over_the_free_reactants_at_298_K_kJ_mol": {"ωB97M-V": 136.1, "PW6B95-D3(BJ)": 132.9, "PBE0-D3(BJ)": 128.1, "r²SCAN-D4": 123.4, "range": "12.7 kJ/mol, 10% of their mean size", "signs": "agree"}, "of_which_zero_point_kJ_mol": 3.7, "entropy_at_298_K_J_mol_K": -153.5, "parting": ["Ta–C 2.35 Å, order 0.45; summed over that group's 5 donor atoms, 1.84", "H–Br 2.09 Å, order 0.30"], "forming": ["Ta–Br 3.65 Å, order 0.20", "H–C 1.22 Å, order 0.61"], "other_bonds_between_the_two": ["Ta–H 2.21 Å, order 0.14"], "charge_on_the_first_reactants_atoms_e": 0.47, "structure_Å": "Ta 0.00 0.00 0.00; C -0.78 2.27 -0.63; H -1.78 2.46 -1.00; C -0.39 2.26 0.71; H -1.02 2.47 1.57; C 1.07 1.95 0.79; H 1.70 2.59 1.43; C 1.47 1.73 -0.63; H 2.48 1.53 -0.96; C 0.36 1.94 -1.45; H 0.34 1.88 -2.54; C -0.88 -1.10 1.66; O -1.47 -1.74 2.39; C 0.24 -0.99 -1.81; O 0.40 -1.51 -2.82; C 1.36 -1.58 0.40; O 2.12 -2.41 0.59; C -1.88 -0.65 -0.63; O -2.92 -0.95 -0.99; Br 1.20 0.11 3.44; H 1.22 1.00 1.54"}], "lowest_complexes_found": [{"what": "the products' complex", "enthalpy_over_the_free_reactants_at_298_K_kJ_mol": {"ωB97M-V": 35.9, "PW6B95-D3(BJ)": 48.5, "PBE0-D3(BJ)": 52.2, "r²SCAN-D4": 61.4, "range": "25.5 kJ/mol, 52% of their mean size", "signs": "agree"}, "entropy_at_298_K_J_mol_K": -143.9, "parting": ["Ta–C 2.31 Å, order 0.54; summed over that group's 5 donor atoms, 2.41", "H–Br 2.87 Å, order 0.00"], "forming": ["Ta–Br 2.68 Å, order 0.78", "H–C 1.10 Å, order 0.95"], "charge_on_the_first_reactants_atoms_e": 0.26}]}], "rates": {"°C": [100, 200, 300, 400], "log10_rate_constant_cm3_per_molecule_and_s": {"ωB97M-V": [-33.5, -29.3, -26.6, -24.6], "PW6B95-D3(BJ)": [-33.1, -29.0, -26.3, -24.4], "PBE0-D3(BJ)": [-32.4, -28.5, -25.9, -24.0], "r²SCAN-D4": [-31.7, -27.9, -25.4, -23.7], "range": [1.8, 1.4, 1.2, 0.9]}, "ωB97M-V_log10_chance_per_collision": [-23.9, -19.8, -17.1, -15.2], "ωB97M-V_limited_at_300_°C_by": "a saddle", "ωB97M-V_tunnelling_factor_at_the_highest_saddle": [1.0, 1.0, 1.0, 1.0]}, "run_times": ["search over shapes, conformers and spins, with the learned potential OrbMol-v2, 4 runs (2 to 19 atoms): 14 to 161 s each on 4 vCPUs (AMD EPYC, Intel Xeon).", "ωB97X-D3(BJ) relaxations and vibrations, and single points in four functionals, in PySCF (19 atoms): 4,039 s on 16 vCPUs (AMD EPYC).", "ωB97X-D3(BJ) relaxations and vibrations, and single points in four functionals, in PySCF, 2 runs (2 to 11 atoms): 10 to 154 s each on 4 vCPUs (AMD EPYC).", "ωB97X-D3(BJ) relaxations and vibrations, and single points in four functionals, in PySCF (10 atoms): 3,229 s on 8 vCPUs (AMD EPYC).", "search for a reaction's path, with the learned potential OrbMol-v2, 2 runs (21 atoms): 1,324 to 1,407 s each on 16 vCPUs (AMD EPYC).", "ωB97X-D3(BJ) saddle search and vibrations, and single points in four functionals, in PySCF (21 atoms): 4,254 s on 16 vCPUs (AMD EPYC).", "ωB97X-D3(BJ) relaxation of a complex, its vibrations, and single points in four functionals, in PySCF (21 atoms): 4,971 s on 16 vCPUs (AMD EPYC)."]}